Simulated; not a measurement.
{"formula": "CsH2Br3", "space_group": "C2/c", "property": "orbital make-up of the electronic states", "method": {"name": "r²SCAN+rVV10, with Löwdin's projections of the states", "program": "our DFT code", "known_error": "In our tests on 61 crystals, our DFT code and VASP agreed within 0.05 eV on a centre and 1 point on a share nine times in ten, but another choice of orbitals often changes a share by 10 to 60% of itself, and typically moves a centre by 0.1 eV, or by 0.3 for an early metal's d and 0.7 for a metal's p."}, "notes": ["Our DFT code projects the states on free atoms' orbitals, made orthogonal by Löwdin's method, and our own script averages over energy, so counts and shares are approximate.", "A shell's centre is the mean energy of the middle 80% of its filled states, over all its element's atoms, and its marks are the means around their 10% and 90% points. Its count includes its share of the bonds, so a formally empty shell has one too.", "Energies are from the valence-band top, and states are counted down to −12 eV, or −17 for Cs 5p and Br 4p. A shell may have gaps between its marks, so its centre is a mean and needn't be a level. Weight in a distant band can pull a mark far out, and the centre too.", "The shares of the highest filled and the lowest empty state are means over any states that are degenerate with them. Those within 0.3 eV can differ, since a flatter band nearby can outweigh that state.", "The empty d shell of Cs isn't projected on, so the other atoms' shares take in part of that weight.", "These states are calculated without spin–orbit coupling, which would split Br 4p and Cs 5p.", "The remaining notes are on the crystal's structure and ground state.", "The gap of a halide in r²SCAN+rVV10 is typically 25 to 35% too narrow, by our tests."], "caution": "Some of these results are doubtful; see the notes after them.", "values": {"filled_shells": {"Cs 5p": {"electrons_per_atom": 6.0, "centre_eV": -6.6, "lower_mark_eV": -6.7, "upper_mark_eV": -6.4}, "H 1s": {"electrons_per_atom": 0.6, "centre_eV": -4.7, "lower_mark_eV": -5.1, "upper_mark_eV": -4.4}, "Br 4p": {"electrons_per_atom": 5.4, "centre_eV": -1.28, "lower_mark_eV": -4.4, "upper_mark_eV": -0.3}}, "shares_within_0.3_eV_of_the_valence_band_top_percent": {"Br 4p": 99, "the rest": 1}, "shares_within_0.3_eV_of_the_conduction_band_bottom_percent": {"H 1s": 20, "Br 4p": 13, "the rest": 66}, "shares_of_the_highest_filled_state_percent": {"Br 4p": 100}, "shares_of_the_lowest_empty_state_percent": {"H 1s": 16, "Br 4p": 9, "the rest": 75}}, "structure": {"cell": {"a": 11.903, "b": 8.458, "c": 7.707, "beta": 122.96}, "sites": [["Cs", "4e", 0, 0.2122, 0.25], ["H", "8f", 0.126, 0.3649, 0.7519], ["Br", "4e", 0, 0.7876, 0.25], ["Br", "8f", 0.2094, 0.4822, 0.7153]], "relaxed_in": "r²SCAN+rVV10", "starting_structure": "a guess, made by putting other elements into another crystal's structure, and relaxing or resizing it with learned potentials"}, "ground_state": {"method": "r²SCAN+rVV10", "program": "our DFT code", "energy_above_hull_meV_per_atom": 0, "magnetic_order": "none"}, "notes_on_the_results": {"notes": ["The highest energy at which Cs 5p holds most of the states is −6.48 eV, and the next band begins 1.25 eV above that.", "The rest of the states lies in shells that aren't named, such as most elements' outer s, or in no orbital, as between the atoms. At the conduction-band bottom it is so large that the named shells are a poor description. Most metals' empty p shells aren't projected on, so their neighbours' counts and shares take in part of that weight.", "The remaining notes are on the crystal's structure and ground state.", "The crystal's relaxation moved far from the starting structure."]}, "run_times": {"this_property": ["Our DFT code, r²SCAN+rVV10 single point with density of states (12 atoms, 4×4×4 k-mesh, 9×9×9 k-mesh for the density of states): 42 s on 16 vCPUs (Intel Xeon)."]}}